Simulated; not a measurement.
{"series": "Adsorption of oxidants on fluorinated α-Al₂O₃(0001), with 15.3 bridging F per nm²", "what_changes": "the oxidant", "about": "These values are gathered from the members' own records, and the series may have further members that aren't given here. A pair of members is compared in the methods that have both. The methods disagree on it if two put it in opposite orders, each by more than any stated margin, and it's otherwise too close to tell if one is within that margin. Signs are counted likewise. A percentage is null where the mean size is within the margin. Agreement between methods doesn't show that they're right.", "quantities": [{"quantity": "adsorption energy, in eV", "methods_and_checks": ["Plane-wave PAW DFT, with one adsorbate in a periodic slab's cell. A learned potential proposed the poses, r²SCAN+rVV10 relaxed the best, and the other functionals took its lowest structure, which they relaxed again on metals and left as it was elsewhere, so another form may be lower in them. Each value is for the lowest structure found in which the adsorbate stays whole, counted from the clean slab and the free adsorbate, and is negative for binding. A member that reacted in every start, or in effect in its lowest structure, is missing. Reactions weren't searched for and no barrier was calculated, so a member with no remark on a lower product may be only metastable too. Members can also differ in their cell, as each one's coverage shows, and unlike surfaces in their slab's thickness and in how fully they're ended."], "members": [{"member": "H2O", "note": "0.7 per nm²; no bond to the surface; its class is unchecked against measurements", "r²SCAN+rVV10": -0.16, "rev-vdW-DF2": -0.12, "RPBE-D3": -0.11, "HSE06-D3": -0.13, "ωB97M-V": -0.15}, {"member": "H2O2", "note": "0.7 per nm²; hydrogen-bonded; its class is unchecked against measurements", "r²SCAN+rVV10": -0.23, "rev-vdW-DF2": -0.17, "RPBE-D3": -0.17, "HSE06-D3": -0.19, "ωB97M-V": -0.22}, {"member": "O2", "note": "0.7 per nm²; no bond to the surface; its class is unchecked against measurements", "r²SCAN+rVV10": -0.11, "rev-vdW-DF2": -0.08, "RPBE-D3": -0.09, "HSE06-D3": -0.1, "ωB97M-V": -0.1}, {"member": "O3", "note": "0.7 per nm²; no bond to the surface; its class is unchecked against measurements", "r²SCAN+rVV10": -0.21, "rev-vdW-DF2": -0.14, "RPBE-D3": -0.12, "HSE06-D3": -0.14, "ωB97M-V": -0.18}, {"member": "N2O", "note": "0.7 per nm²; no bond to the surface; its class is unchecked against measurements", "r²SCAN+rVV10": -0.18, "rev-vdW-DF2": -0.14, "RPBE-D3": -0.16, "HSE06-D3": -0.18, "ωB97M-V": -0.18}, {"member": "CO2", "note": "0.7 per nm²; no bond to the surface; its class is unchecked against measurements", "r²SCAN+rVV10": -0.18, "rev-vdW-DF2": -0.14, "RPBE-D3": -0.16, "HSE06-D3": -0.18, "ωB97M-V": -0.18}], "agreement": {"margin": 0.05, "all methods": {"on_each_member's_sign": {"agree": 6, "disagree": 0}, "on_each_pair's_order": {"agree": 3, "disagree": 0, "too_close_to_tell": 12}}, "rev-vdW-DF2 against r²SCAN+rVV10": {"on_each_member's_sign": {"agree": 6, "disagree": 0}, "on_each_pair's_order": {"agree": 4, "disagree": 0, "too_close_to_tell": 11}, "mean_difference": 0.0467, "mean_absolute_difference_as_percent_of_the_mean_size": 26.2, "mean_absolute_difference_in_changes_between_members_as_percent_of_their_mean_size": null}, "RPBE-D3 against r²SCAN+rVV10": {"on_each_member's_sign": {"agree": 6, "disagree": 0}, "on_each_pair's_order": {"agree": 4, "disagree": 0, "too_close_to_tell": 11}, "mean_difference": 0.0433, "mean_absolute_difference_as_percent_of_the_mean_size": 24.3, "mean_absolute_difference_in_changes_between_members_as_percent_of_their_mean_size": null}, "HSE06-D3 against r²SCAN+rVV10": {"on_each_member's_sign": {"agree": 6, "disagree": 0}, "on_each_pair's_order": {"agree": 4, "disagree": 0, "too_close_to_tell": 11}, "mean_difference": 0.025, "mean_absolute_difference_as_percent_of_the_mean_size": 14.0, "mean_absolute_difference_in_changes_between_members_as_percent_of_their_mean_size": null}, "ωB97M-V against r²SCAN+rVV10": {"on_each_member's_sign": {"agree": 6, "disagree": 0}, "on_each_pair's_order": {"agree": 5, "disagree": 0, "too_close_to_tell": 10}, "mean_difference": 0.01, "mean_absolute_difference_as_percent_of_the_mean_size": 5.6, "mean_absolute_difference_in_changes_between_members_as_percent_of_their_mean_size": null}}}]}